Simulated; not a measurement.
{"formula": "Fr3PaS4", "space_group": "Cmmm", "property": "orbital make-up of the electronic states", "method": {"name": "r²SCAN+rVV10, with Löwdin's projections of the states", "program": "our DFT code", "known_error": "In our tests on 61 crystals, our DFT code and VASP agreed within 0.05 eV on a centre and 1 point on a share nine times in ten, but another choice of orbitals often changes a share by 10 to 60% of itself, and typically moves a centre by 0.1 eV, or by 0.3 for an early metal's d and 0.7 for a metal's p."}, "notes": ["Our DFT code projects the states on free atoms' orbitals, made orthogonal by Löwdin's method, and our own script averages over energy, so counts and shares are approximate.", "A shell's centre is the mean energy of the middle 80% of its filled states, over all its element's atoms, and its marks are the means around their 10% and 90% points. Its count includes its share of the bonds, so a formally empty shell has one too.", "Energies are from the valence-band top, and states are counted down to −12 eV, or −17 for Pa 6d and S 3p. A shell may have gaps between its marks, so its centre is a mean and needn't be a level. Weight in a distant band can pull a mark far out, and the centre too.", "In reality the 5f states of Pa are much changed by spin–orbit coupling and by correlation, which are left out, so their figures are only a rough guide.", "The shares of the highest filled and the lowest empty state are means over any states that are degenerate with them. Those within 0.3 eV can differ, since a flatter band nearby can outweigh that state.", "The rest of the states lies in shells that aren't named, such as most elements' outer s, or in no orbital, as between the atoms. Most metals' empty p shells aren't projected on, so their neighbours' counts and shares take in part of that weight.", "The d shell of Pa is wide enough to take in part of the neighbours' states, so its weight in the filled states can be too high.", "The remaining notes are on the crystal's structure and ground state.", "Nearly all the compounds of Fr from which the hull is built are copies of like elements' compounds, so a missing competing phase is likelier than usual.", "Few compounds of Pa have been made, so a missing competing phase is likelier than usual.", "The gap in r²SCAN+rVV10 is typically 20 to 30% too narrow, by our tests.", "With spin–orbit coupling a gap in r²SCAN+rVV10 is usually too narrow, so it needn't be nearer the real one than the gap without."], "values": {"filled_shells": {"Pa 6d": {"electrons_per_atom": 2.7, "centre_eV": null, "lower_mark_eV": null, "upper_mark_eV": -1.3}, "Pa 5f": {"electrons_per_atom": 1.7, "centre_eV": -1.02, "lower_mark_eV": -2.9, "upper_mark_eV": -0.6}, "S 3p": {"electrons_per_atom": 4.8, "centre_eV": -1.46, "lower_mark_eV": -2.8, "upper_mark_eV": -0.5}}, "shares_within_0.3_eV_of_the_valence_band_top_percent": {"S 3p": 93, "Pa 5f": 1, "Pa 6d": 1, "the rest": 5}, "shares_within_0.3_eV_of_the_conduction_band_bottom_percent": {"Pa 5f": 91, "Pa 6d": 2, "S 3p": 2, "the rest": 5}, "shares_of_the_highest_filled_state_percent": {"S 3p": 94, "Pa 6d": 1, "the rest": 5}, "shares_of_the_lowest_empty_state_percent": {"Pa 5f": 95, "S 3p": 1, "the rest": 5}}, "structure": {"cell": {"a": 9.712, "b": 14.039, "c": 4.286}, "sites": [["Fr", "2a", 0, 0, 0], ["Fr", "4f", 0.25, 0.25, 0.5], ["Pa", "2b", 0.5, 0, 0], ["S", "4h", 0.3152, 0, 0.5], ["S", "4i", 0, 0.3203, 0]], "relaxed_in": "r²SCAN+rVV10", "starting_structure": "a guess, made by putting other elements into another crystal's structure, with its cell estimated from like compounds, by learned potentials and a fit to DFT's volumes"}, "ground_state": {"method": "r²SCAN+rVV10", "program": "our DFT code", "energy_above_hull_meV_per_atom": 0, "magnetic_order": "none"}, "notes_on_the_results": {"notes": ["Part of Pa 6d lies far down, among the s bands, which pull its lower mark down to −11.5 eV, and can pull its centre too, which comes out at −3.80 eV, so neither is given as a value."]}, "run_times": {"this_property": ["Our DFT code, r²SCAN+rVV10 single point with density of states (8 atoms, 96 k-points, 637-point k-mesh for the density of states): 27 s on 16 vCPUs (Intel Xeon)."]}}